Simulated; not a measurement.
{"film": "amorphous In–Ga–Zn oxide (In:Ga:Zn = 2:2:1)", "defect": "an added H₂ molecule", "series": "H₂ molecules in amorphous In–Ga–Zn oxide (In:Ga:Zn = 2:2:1), from site to site", "method": "Plane-wave PAW DFT in our DFT code, at the one k-point (¼, ¼, ¼) and at the film's own fixed lattice. r²SCAN found the structures, with the middle of a smooth cutoff at 330 eV in the searches and then at 540 eV. HSE06, DD-PBE0 and HISS are single points at those structures, at 510 eV. DD-PBE0 has 1/ε∞ = 0.278 of exact exchange, by the film's calculated ε∞, and HISS is a double range-separated hybrid. An even number of electrons was relaxed without spin, and then tested for a lower magnetic state in r²SCAN, but in the hybrids only at saddles with a narrow gap. \"HSE06, relaxed\" is no single point, but has each structure converged again in HSE06. At each charge DFT relaxed starting structures about the site, and for a full shell that stayed there a learned potential proposed more. The lowest form at the site was taken, which needn't be the lowest in the cell. Where hops were searched, it then settled, step by step, into any lower minimum that it reaches with its electrons kept, either over less than 0.2 eV or, if that minimum is no hop away, by a way no higher than its lowest hop. Values are for the settled form unless they say otherwise. Only intact H₂ was searched, and a split pair may lie lower. Its turning is treated as a harmonic vibration, which is crude in a wide void. A hop moves an O or H by over 1.5 Å to another site, or changes what an H is bonded to. It keeps any trapped electrons at every minimum and saddle on its way, and in r²SCAN has a barrier back of at least 0.15 eV. Its barrier is r²SCAN's highest saddle over the start, with no zero-point energy or correction for images. Where it has several, those within 0.1 eV of that one were tested too, and some lower ones, as where its prefactor is large. Its rate adds the waiting time over any of them that lengthens the wait by a quarter or more in some method. An untested one may still be the slowest. A rate is along that one way, and counts no time in any minimum but the start. A hop's end may fall further. A single hop may be undone, so these aren't the activation energies of diffusion. Climbing-image nudged elastic bands (NEBs) ran towards the likeliest neighbouring minima. A saddle was sought at each hump, and any that converged was relaxed down both sides, until saddles, or NEBs with no hump, joined the two ends, or a few rounds had run. The lowest hops found are given, with each sort of end in turn. Rates are from harmonic transition-state theory with quantum modes and no thermal expansion, times Skodje and Truhlar's tunnelling factor for a parabolic barrier. A prefactor is one saddle's rate divided by exp(−barrier/kT), so it includes the zero-point energy, which the barrier leaves out. Every method's rate has r²SCAN's prefactor, in which any other mode within 15 cm⁻¹ of zero counts as 15. The modes are the whole cell's, at the lower cutoff. Structures and charges are r²SCAN's. In, Ga and Zn count as bonded to O within 2.65, 2.35 and 2.5 Å, and to H within 2.45, 2.2 and 2.25. A bond to O is broken or made if it passes that by 0.15 Å on both sides. Coordinates are in Å from the O, the vacant site, the H or the middle of two H.", "film's_making": "The film is modelled by 8 cubic, periodic and stoichiometric cells of 168 atoms, with no surface and no hydrogen of their own. A learned potential cooled each from a melt, at 10 K/ps from 1,900 to 700 K, at no pressure. r²SCAN relaxed the cells to zero pressure, though a cube keeps a shear stress of about 1 GPa, and aged them: it put a vacancy (neutral, and +2) or a proton at each O, or a hydride beside each metal atom, relaxed, undid that and relaxed again, and kept any form that was over 0.04 eV lower with no O–O or metal–metal bond. A wider search can still find lower ones. A sputtered or ALD film isn't made so, and its structure may differ.", "known_errors": "At 34 sites r²SCAN's search was repeated with twice the effort and another seed. Of their 50 lowest barriers, 37 stayed within 0.05 eV. The rest moved by a median of 24%, and three several-fold, mostly as the defect began in another form. At the full cutoff and with opposite finite differences, 12 hops' r²SCAN prefactors moved by 0.08 of a decade (root mean square; 20%), but the harmonic approximation itself wasn't tested. Converged again in cells eight times as large, in r²SCAN at the lower cutoff, 61 barriers moved by 0.10 eV (root mean square; 12% of their mean), and most where the defect rearranges the film widely. Nine more had saddles whose filled level lay over r²SCAN's conduction edge or within 0.3 eV of it, and at least four of those ionised. Even with their electrons kept at the defect, the nine fell by 25% on average (17% in HSE06 at those structures), and two by over 75%. At the same structures, 31 r²SCAN barriers differed in VASP by 0.05 eV (root mean square; 6%). Against the RPA at the same structures, 36 barriers of defects with H were on average 12% lower in r²SCAN, and 7 to 8% in HSE06 and DD-PBE0, while HISS's scattered by 12%. For 24 of bare vacancies, the root mean square difference was 5% in HSE06 and DD-PBE0, 10% in r²SCAN and 14% in HISS.", "lab_check": "We found no measured barrier or rate that is known to be this defect's, so these values are unchecked. Models of films' anneals and transistors' drift that were built on like calculations have missed their tests against measurements.", "cell": {"atoms": "In28 Ga28 Zn14 O98", "side_Å": 12.9, "film's_density_g/cm³": 5.88}, "site": "cell 2, site 97, an O that was chosen beside its cell's widest void", "charges": [{"charge": "0", "start": {"hydrogen_is": "H₂", "hydrogen": [{"nearest_O_Å": 2.278, "other_H_Å": 0.75, "Bader_charge_e": -0.01}, {"nearest_O_Å": 2.363, "other_H_Å": 0.75, "Bader_charge_e": 0.0}]}, "search": "33 relaxations at neighbouring places, 25 NEBs and 25 saddles", "ionising": "It can give electrons to the conduction band, as it becomes two hydroxyls. In r²SCAN the lowest such way found has its top 1.86 eV over the start. That is only an upper bound, and has no rate, since the band lies well over its true edge at this k-point.", "hops": [{"hop": "from H₂ to one H on metal and a hydroxyl", "saddles_on_the_way": 1, "H_moves_Å": [1.29, 0.65], "film's_change": {"furthest_move": "Zn by 0.88 Å", "move_over_0.5_Å": "2 Zn, 1 In and 1 O", "bonds_broken": "2 In–O, 1 Ga–O and 4 Zn–O", "bonds_made": "1 In–O and 2 Zn–O"}, "saddle": {"its_unstable_mode_moves_most": "H", "hydrogen": [{"nearest_O_Å": 1.298, "next_O_Å": 2.69, "between_those_O_Å": 2.7, "nearest_O's_metals": "Ga at 1.98 Å (5 O), Ga at 1.98 Å (5 O), In at 2.23 Å (5 O)", "other_H_Å": 0.95, "Bader_charge_e": 0.39}, {"nearest_O_Å": 2.23, "its_metals": "Zn at 1.74 Å (4 O)", "other_H_Å": 0.95, "Bader_charge_e": -0.39}], "atoms_within_3.5_Å_of_the_moving_H_xyz": "H 0.00 0.00 0.00; H -0.13 -0.77 0.54; O -0.03 1.19 -0.52; Ga -1.05 1.84 1.05; Zn 1.02 -2.01 0.95; O -1.21 -0.38 -2.37; Ga -0.51 1.46 -2.42; O -2.81 0.68 0.37; O 0.89 -2.70 -1.02; O 2.77 -1.13 1.07; Zn 3.09 -0.33 -0.66; In 1.56 2.74 -0.43; In -2.90 -0.76 -1.20; In 0.44 -1.62 -2.78; O 0.59 2.89 1.37; O -1.35 1.16 2.74; O 2.30 -0.70 -2.41", "imaginary_wavenumber_cm⁻¹": 694}, "end": {"hydrogen_is": "one H on metal and a hydroxyl", "hydrogen": [{"nearest_O_Å": 0.997, "next_O_Å": 2.43, "between_those_O_Å": 2.64, "nearest_O's_metals": "Ga at 2.02 Å (5 O), Ga at 2.04 Å (5 O), In at 2.27 Å (5 O)", "other_H_Å": 1.469, "Bader_charge_e": 0.58}, {"nearest_O_Å": 2.378, "its_metals": "Zn at 1.59 Å (3 O)", "other_H_Å": 1.469, "Bader_charge_e": -0.45}]}, "end_over_the_start_eV": {"r²SCAN": 0.25, "HSE06": 0.17, "DD-PBE0": 0.16, "HISS": 0.17, "HSE06, relaxed": 0.14}, "barrier_eV": {"r²SCAN": 0.46, "HSE06": 0.47, "DD-PBE0": 0.49, "HISS": 0.58, "HSE06, relaxed": 0.48}, "barrier's_range_across_methods": {"eV": 0.12, "percent_of_their_mean": 24}, "zero-point_change_eV": -0.05, "rates": {"100 °C": {"prefactor_THz": 25.0, "log10_of_the_rate_per_second": {"r²SCAN": 7.2, "HSE06": 7.0, "DD-PBE0": 6.8, "HISS": 5.6, "HSE06, relaxed": 6.9}, "range_in_decades": 1.6, "H's_rate_over_D's": 2.5}, "250 °C": {"prefactor_THz": 12.0, "log10_of_the_rate_per_second": {"r²SCAN": 8.6, "HSE06": 8.5, "DD-PBE0": 8.3, "HISS": 7.5, "HSE06, relaxed": 8.4}, "range_in_decades": 1.1, "H's_rate_over_D's": 2.2}, "400 °C": {"prefactor_THz": 7.4, "log10_of_the_rate_per_second": {"r²SCAN": 9.4, "HSE06": 9.4, "DD-PBE0": 9.2, "HISS": 8.6, "HSE06, relaxed": 9.2}, "range_in_decades": 0.9, "H's_rate_over_D's": 2.0}}}, {"hop": "from H₂ to one H on metal and a hydroxyl", "saddles_on_the_way": 1, "H_moves_Å": [0.56, 1.12], "film's_change": {"furthest_move": "Zn by 0.80 Å", "move_over_0.5_Å": "2 Zn, 2 O and 1 In", "bonds_broken": "2 In–O and 2 Zn–O", "bonds_made": "2 In–O and 1 Zn–O"}, "saddle": {"its_unstable_mode_moves_most": "H", "hydrogen": [{"nearest_O_Å": 2.279, "its_metals": "Zn at 1.71 Å (4 O)", "other_H_Å": 0.899, "Bader_charge_e": -0.35}, {"nearest_O_Å": 1.396, "next_O_Å": 2.43, "between_those_O_Å": 2.87, "nearest_O's_metals": "Ga at 1.85 Å (5 O), In at 2.23 Å (6 O), In at 2.37 Å (7 O)", "other_H_Å": 0.899, "Bader_charge_e": 0.36}], "atoms_within_3.5_Å_of_the_moving_H_xyz": "H 0.00 0.00 0.00; H 0.27 -0.59 -0.62; O -0.55 1.07 0.70; Ga -0.50 2.06 -0.86; Zn 1.53 -1.74 -0.71; O 0.90 -1.04 2.01; O -1.78 -1.53 0.77; O -2.29 0.97 -1.40; O 0.54 1.57 -2.34; In 0.61 1.05 2.61; Ga -0.83 -1.53 2.32; In -2.78 0.31 1.00; O -1.41 0.12 3.00; O 2.44 1.57 1.67; O 1.05 3.18 -0.36; O 3.24 -0.79 -0.58; Ga -1.72 -2.95 -0.38", "imaginary_wavenumber_cm⁻¹": 512}, "end": {"hydrogen_is": "one H on metal and a hydroxyl", "hydrogen": [{"nearest_O_Å": 2.525, "its_metals": "Zn at 1.57 Å (3 O)", "other_H_Å": 1.595, "Bader_charge_e": -0.42}, {"nearest_O_Å": 0.989, "next_O_Å": 2.35, "between_those_O_Å": 2.87, "nearest_O's_metals": "Ga at 1.89 Å (5 O), In at 2.29 Å (6 O)", "other_H_Å": 1.595, "Bader_charge_e": 0.58}]}, "end_over_the_start_eV": {"r²SCAN": 0.08, "HSE06": -0.06, "DD-PBE0": -0.08, "HISS": -0.12, "HSE06, relaxed": -0.07}, "barrier_eV": {"r²SCAN": 0.5, "HSE06": 0.47, "DD-PBE0": 0.48, "HISS": 0.53, "HSE06, relaxed": 0.47}, "barrier's_range_across_methods": {"eV": 0.06, "percent_of_their_mean": 13}, "zero-point_change_eV": 0.0, "rates": {"100 °C": {"prefactor_THz": 3.4, "log10_of_the_rate_per_second": {"r²SCAN": 5.8, "HSE06": 6.2, "DD-PBE0": 6.0, "HISS": 5.3, "HSE06, relaxed": 6.1}, "range_in_decades": 0.9, "H's_rate_over_D's": 1.9}, "250 °C": {"prefactor_THz": 2.3, "log10_of_the_rate_per_second": {"r²SCAN": 7.6, "HSE06": 7.8, "DD-PBE0": 7.7, "HISS": 7.2, "HSE06, relaxed": 7.8}, "range_in_decades": 0.6, "H's_rate_over_D's": 1.8}, "400 °C": {"prefactor_THz": 1.7, "log10_of_the_rate_per_second": {"r²SCAN": 8.5, "HSE06": 8.7, "DD-PBE0": 8.6, "HISS": 8.2, "HSE06, relaxed": 8.7}, "range_in_decades": 0.5, "H's_rate_over_D's": 1.7}}}, {"hop": "H₂ moves to another place", "saddles_on_the_way": 1, "H_moves_Å": [3.43, 3.48], "film's_change": {"furthest_move": "O by 0.19 Å"}, "saddle": {"its_unstable_mode_moves_most": "H", "hydrogen": [{"nearest_O_Å": 1.978, "its_metals": "Ga at 2.14 Å (4 O)", "other_H_Å": 0.742, "Bader_charge_e": 0.0}, {"nearest_O_Å": 1.976, "other_H_Å": 0.742, "Bader_charge_e": -0.02}], "imaginary_wavenumber_cm⁻¹": 435}, "end": {"hydrogen_is": "H₂", "hydrogen": [{"nearest_O_Å": 2.051, "its_metals": "Ga at 2.19 Å (4 O)", "other_H_Å": 0.744, "Bader_charge_e": 0.03}, {"nearest_O_Å": 2.101, "its_metals": "Ga at 2.12 Å (4 O)", "other_H_Å": 0.744, "Bader_charge_e": -0.05}]}, "end_over_the_start_eV": {"r²SCAN": 0.82, "HSE06": 0.83, "DD-PBE0": 0.84, "HISS": 0.87, "HSE06, relaxed": 0.83}, "barrier's_range_across_methods": {"eV": 0.08, "percent_of_their_mean": 6}, "zero-point_change_eV": 0.06, "rates": {"100 °C": {"prefactor_THz": 0.15, "log10_of_the_rate_per_second": {"r²SCAN": -5.7, "HSE06": -5.8, "DD-PBE0": -5.9, "HISS": -6.7, "HSE06, relaxed": -5.7}, "range_in_decades": 1.0, "H's_rate_over_D's": 1.0}, "250 °C": {"prefactor_THz": 0.2, "log10_of_the_rate_per_second": {"r²SCAN": -0.7, "HSE06": -0.8, "DD-PBE0": -0.9, "HISS": -1.4, "HSE06, relaxed": -0.7}, "range_in_decades": 0.7, "H's_rate_over_D's": 1.2}, "400 °C": {"prefactor_THz": 0.22, "log10_of_the_rate_per_second": {"r²SCAN": 2.0, "HSE06": 1.9, "DD-PBE0": 1.9, "HISS": 1.4, "HSE06, relaxed": 2.0}, "range_in_decades": 0.6, "H's_rate_over_D's": 1.2}}}]}], "note_on_the_runs": "A run of rough relaxations has up to four, with the time of all and the steps of the longest.", "run_times": ["rough r²SCAN relaxations of a search, in our DFT code, 9 runs (170 atoms): 129 to 768 s each on 8 vCPUs (AMD EPYC).", "rough r²SCAN bands, with their saddles and descents, in our DFT code, 25 runs (170 atoms): 182 to 3,958 s each on 8 vCPUs (AMD EPYC, Intel Xeon).", "r²SCAN saddle search and single point, in our DFT code, 4 runs (170 atoms): 264 to 483 s each on 8 vCPUs (AMD EPYC).", "single points in HSE06, DD-PBE0, HISS, with the search for lower states, in our DFT code, 6 runs (170 atoms): 38 to 53 s each on one H200.", "HSE06 saddle search and single point, in our DFT code, 3 runs (170 atoms): 29 to 36 s each on one H200.", "r²SCAN relaxation and single point, in our DFT code, 3 runs (170 atoms): 244 to 250 s each on 8 vCPUs (AMD EPYC).", "HSE06 relaxation and single point, in our DFT code, 3 runs (170 atoms): 27 to 30 s each on one H200.", "the whole cell's rough r²SCAN force constants, by finite differences, in our DFT code, 4 runs (170 atoms): 180 to 264 s each on one H200."]}